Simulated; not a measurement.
{"series": "Adsorption of N2O on monoclinic HfO₂(-111)", "what_changes": "how the surface is ended", "about": "These values are gathered from the members' own records, and the series may have further members that aren't given here. A pair of members is compared in the methods that have both. The methods disagree on it if two put it in opposite orders, each by more than any stated margin, and it's otherwise too close to tell if one is within that margin. Signs are counted likewise. A percentage is null where the mean size is within the margin. Agreement between methods doesn't show that they're right.", "quantities": [{"quantity": "adsorption energy, in eV", "methods_and_checks": ["Plane-wave PAW DFT, with one adsorbate in a periodic slab's cell. A learned potential proposed the poses, r²SCAN+rVV10 relaxed the best, and the other functionals took its lowest structure, which they relaxed again on metals and left as it was elsewhere, so another form may be lower in them. Each value is for the lowest structure found in which the adsorbate stays whole, counted from the clean slab and the free adsorbate, and is negative for binding. A member that reacted in every start, or in effect in its lowest structure, is missing. Reactions weren't searched for and no barrier was calculated, so a member with no remark on a lower product may be only metastable too. Members can also differ in their cell, as each one's coverage shows, and unlike surfaces in their slab's thickness and in how fully they're ended."], "members": [{"member": "bare monoclinic HfO₂(-111)", "note": "0.8 per nm²; O bonded to the surface's Hf at 2.49 Å", "r²SCAN+rVV10": -0.57, "rev-vdW-DF2": -0.42, "RPBE-D3": -0.31, "HSE06-D3": -0.52, "ωB97M-V": -0.64}, {"member": "chlorinated monoclinic HfO₂(-111), with 2.3 terminal Cl and 6.9 bridging Cl per nm²", "note": "0.8 per nm²; no bond to the surface; its class is unchecked against measurements", "r²SCAN+rVV10": -0.23, "rev-vdW-DF2": -0.19, "RPBE-D3": -0.19, "HSE06-D3": -0.24, "ωB97M-V": -0.26}, {"member": "fluorinated monoclinic HfO₂(-111), with 18.3 F per nm²", "note": "0.8 per nm²; O bonded to the surface's Hf at 2.70 Å; counted from a metastable form of the clean slab; its class is unchecked against measurements", "r²SCAN+rVV10": -0.38, "rev-vdW-DF2": -0.21, "RPBE-D3": -0.05, "HSE06-D3": -0.31, "ωB97M-V": -0.44}, {"member": "hydroxylated monoclinic HfO₂(-111), with 2.3 terminal OH and 2.3 bridging OH per nm²", "note": "0.8 per nm²; O bonded to the surface's Hf at 2.50 Å; its class is unchecked against measurements", "r²SCAN+rVV10": -0.62, "rev-vdW-DF2": -0.46, "RPBE-D3": -0.35, "HSE06-D3": -0.56, "ωB97M-V": -0.7}, {"member": "hydroxylated monoclinic HfO₂(-111), with 2.3 terminal OH, 2.3 bridging OH and 2.3 H₂O per nm²", "note": "0.8 per nm²; O bonded to the surface's Hf at 2.59 Å; its class is unchecked against measurements", "r²SCAN+rVV10": -0.52, "rev-vdW-DF2": -0.38, "RPBE-D3": -0.28, "HSE06-D3": -0.47, "ωB97M-V": -0.57}], "agreement": {"margin": 0.05, "all methods": {"on_each_member's_sign": {"agree": 4, "disagree": 0, "too_close_to_tell": 1}, "on_each_pair's_order": {"agree": 7, "disagree": 1, "too_close_to_tell": 2}}, "rev-vdW-DF2 against r²SCAN+rVV10": {"on_each_member's_sign": {"agree": 5, "disagree": 0}, "on_each_pair's_order": {"agree": 7, "disagree": 0, "too_close_to_tell": 3}, "mean_difference": 0.132, "mean_absolute_difference_as_percent_of_the_mean_size": 28.4, "mean_absolute_difference_in_changes_between_members_as_percent_of_their_mean_size": 28.9}, "RPBE-D3 against r²SCAN+rVV10": {"on_each_member's_sign": {"agree": 4, "disagree": 0, "too_close_to_tell": 1}, "on_each_pair's_order": {"agree": 7, "disagree": 1, "too_close_to_tell": 2}, "mean_difference": 0.228, "mean_absolute_difference_as_percent_of_the_mean_size": 49.1, "mean_absolute_difference_in_changes_between_members_as_percent_of_their_mean_size": 62.9}, "HSE06-D3 against r²SCAN+rVV10": {"on_each_member's_sign": {"agree": 5, "disagree": 0}, "on_each_pair's_order": {"agree": 8, "disagree": 0, "too_close_to_tell": 2}, "mean_difference": 0.044, "mean_absolute_difference_as_percent_of_the_mean_size": 10.3, "mean_absolute_difference_in_changes_between_members_as_percent_of_their_mean_size": 17.5}, "ωB97M-V against r²SCAN+rVV10": {"on_each_member's_sign": {"agree": 5, "disagree": 0}, "on_each_pair's_order": {"agree": 8, "disagree": 0, "too_close_to_tell": 2}, "mean_difference": -0.058, "mean_absolute_difference_as_percent_of_the_mean_size": 12.5, "mean_absolute_difference_in_changes_between_members_as_percent_of_their_mean_size": 12.4}}}]}